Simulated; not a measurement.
{"film": "amorphous InGaZnO₄ (cooled at 3 K/ps)", "defect": "an oxygen vacancy", "series": "Oxygen vacancies in amorphous InGaZnO₄ (cooled at 3 K/ps), from site to site", "method": "Plane-wave PAW DFT in our DFT code, at the one k-point (¼, ¼, ¼) and at the film's own fixed lattice. r²SCAN found the structures, with the middle of a smooth cutoff at 330 eV in the searches and then at 540 eV. HSE06, DD-PBE0 and HISS are single points at those structures, at 510 eV. DD-PBE0 has 1/ε∞ = 0.275 of exact exchange, by the film's calculated ε∞, and HISS is a double range-separated hybrid. An even number of electrons was relaxed without spin, and then tested for a lower magnetic state in r²SCAN, but in the hybrids only at saddles with a narrow gap. \"HSE06, relaxed\" is no single point, but has each structure converged again in HSE06. At each charge DFT relaxed starting structures about the site, and for a full shell that stayed there a learned potential proposed more. The lowest form at the site was taken, which needn't be the lowest in the cell. Where hops were searched, it then settled, step by step, into any lower minimum that it reaches with its electrons kept, either over less than 0.2 eV or, if that minimum is no hop away, by a way no higher than its lowest hop. Values are for the settled form unless they say otherwise. A vacancy lies at that O site of the perfect film which is left over when all O are matched to those by the least movement, so it can move while trapped electrons stay on some of the same metals. An ionised one often settles at another site, and its main level then includes that move. Annealing, which wasn't done, would let an ionised one find lower sites and the glass close up further about it, and so raise its levels. A hop moves an O or H by over 1.5 Å to another site, or changes what an H is bonded to. It keeps any trapped electrons at every minimum and saddle on its way, and in r²SCAN has a barrier back of at least 0.15 eV. Its barrier is r²SCAN's highest saddle over the start, with no zero-point energy or correction for images. Where it has several, those within 0.1 eV of that one were tested too, and some lower ones, as where its prefactor is large. Its rate adds the waiting time over any of them that lengthens the wait by a quarter or more in some method. An untested one may still be the slowest. A rate is along that one way, and counts no time in any minimum but the start. A hop's end may fall further. A single hop may be undone, so these aren't the activation energies of diffusion. Climbing-image nudged elastic bands (NEBs) ran towards the likeliest neighbouring minima. A saddle was sought at each hump, and any that converged was relaxed down both sides, until saddles, or NEBs with no hump, joined the two ends, or a few rounds had run. The lowest hops found are given, with each sort of end in turn. Rates are from harmonic transition-state theory with quantum modes and no thermal expansion, times Skodje and Truhlar's tunnelling factor for a parabolic barrier. A prefactor is one saddle's rate divided by exp(−barrier/kT), so it includes the zero-point energy, which the barrier leaves out. Every method's rate has r²SCAN's prefactor, in which any other mode within 15 cm⁻¹ of zero counts as 15. The modes are the whole cell's, at the lower cutoff. Structures and charges are r²SCAN's. In, Ga and Zn count as bonded to O within 2.65, 2.35 and 2.5 Å, and to H within 2.45, 2.2 and 2.25. A bond to O is broken or made if it passes that by 0.15 Å on both sides. Coordinates are in Å from the O, the vacant site, the H or the middle of two H.", "film's_making": "The film is modelled by 8 cubic, periodic and stoichiometric cells of 168 atoms, with no surface and no hydrogen of their own. A learned potential cooled each from a melt, at 3 K/ps from 1,900 to 700 K, at no pressure. r²SCAN relaxed the cells to zero pressure, though a cube keeps a shear stress of about 1 GPa, and aged them: it put a vacancy (neutral, and +2) or a proton at each O, or a hydride beside each metal atom, relaxed, undid that and relaxed again, and kept any form that was over 0.04 eV lower with no O–O or metal–metal bond. A wider search can still find lower ones. A sputtered or ALD film isn't made so, and its structure may differ.", "known_errors": "At 34 sites r²SCAN's search was repeated with twice the effort and another seed. Of their 50 lowest barriers, 37 stayed within 0.05 eV. The rest moved by a median of 24%, and three several-fold, mostly as the defect began in another form. At the full cutoff and with opposite finite differences, 12 hops' r²SCAN prefactors moved by 0.08 of a decade (root mean square; 20%), but the harmonic approximation itself wasn't tested. Converged again in cells eight times as large, in r²SCAN at the lower cutoff, 61 barriers moved by 0.10 eV (root mean square; 12% of their mean), and most where the defect rearranges the film widely. Nine more had saddles whose filled level lay over r²SCAN's conduction edge or within 0.3 eV of it, and at least four of those ionised. Even with their electrons kept at the defect, the nine fell by 25% on average (17% in HSE06 at those structures), and two by over 75%. At the same structures, 31 r²SCAN barriers differed in VASP by 0.05 eV (root mean square; 6%). Against the RPA at the same structures, 36 barriers of defects with H were on average 12% lower in r²SCAN, and 7 to 8% in HSE06 and DD-PBE0, while HISS's scattered by 12%. For 24 of bare vacancies, the root mean square difference was 5% in HSE06 and DD-PBE0, 10% in r²SCAN and 14% in HISS. ", "lab_check": "We found no measured barrier or rate that is known to be this defect's, so these values are unchecked. Models of films' anneals and transistors' drift that were built on like calculations have missed their tests against measurements.", "cell": {"atoms": "In24 Ga24 Zn24 O96", "side_Å": 12.86, "film's_density_g/cm³": 5.88}, "site": "cell 1, site 140 (GaZn2), an O that was chosen at random, apart from its cell's others", "charges": [{"charge": "+2", "start": {"vacant_O_site_in_the_perfect_film,_which_isn't_the_chosen_one": {"its_metals_(and_how_many_O_each_has)": "Ga at 1.90 Å (4 O), Ga at 2.03 Å (5 O), In at 2.11 Å (4 O)", "Bader_charge_e": -1.34, "electron's_potential_energy_over_the_mean_at_O_eV": -0.01}}, "search": "18 relaxations at neighbouring places, 62 NEBs and 70 saddles, after pooling with another search in this cell", "hops": [{"hop": "the vacancy moves", "saddles_on_the_way": 2, "at_the_highest": "a rearrangement on the way", "film's_change": {"furthest_move": "O by 1.65 Å", "move_over_0.5_Å": "6 O, 1 Zn and 1 Ga", "bonds_broken": "1 In–O and 2 Zn–O", "bonds_made": "1 Ga–O and 3 Zn–O"}, "saddle": {"its_unstable_mode_moves_most": "O", "moving_O's_metals": "Ga at 1.82 Å (4 O), Zn at 1.91 Å (4 O), Ga at 2.20 Å (5 O)", "atoms_within_3.5_Å_of_the_moving_O_xyz": "O 0.00 0.00 0.00; Ga 1.73 -0.07 0.55; Zn -0.33 1.36 -1.30; Ga -2.14 -0.53 0.01; O -1.27 -2.07 0.67; Zn -0.11 -2.39 -0.93; O -2.10 0.56 -1.49; O 1.71 -1.64 1.62; O 0.88 0.63 -2.70; O 2.14 1.72 1.02; Zn -0.18 -1.97 2.37; O -0.52 -2.03 -2.75; O 0.09 3.21 -1.30"}, "end": {"metals_about_the_emptied_site": "GaZn2"}, "end_over_the_start_eV": {"r²SCAN": 0.09, "HSE06": 0.14, "DD-PBE0": 0.17, "HISS": 0.31, "HSE06, relaxed": 0.14}, "barrier_eV": {"r²SCAN": 0.36, "HSE06": 0.38, "DD-PBE0": 0.39, "HISS": 0.48, "HSE06, relaxed": 0.38}, "barrier's_range_across_methods": {"eV": 0.13, "percent_of_their_mean": 32}, "notes": ["It has no rates, as the start or the saddle has another imaginary mode, or the saddle none."]}, {"hop": "the vacancy moves", "saddles_on_the_way": 2, "film's_change": {"furthest_move": "O by 2.35 Å", "move_over_0.5_Å": "10 O, 1 In and 1 Zn", "bonds_broken": "2 In–O, 2 Ga–O and 3 Zn–O", "bonds_made": "3 In–O and 4 Zn–O"}, "saddle": {"its_unstable_mode_moves_most": "O", "moving_O's_metals": "Zn at 1.84 Å (3 O), In at 2.05 Å (5 O)", "atoms_within_3.5_Å_of_the_moving_O_xyz": "O 0.00 0.00 0.00; Zn -1.47 -0.89 0.65; In 1.85 0.53 0.69; O -2.36 -0.40 -1.17; Zn 1.00 -2.57 0.01; Zn -2.14 1.48 -1.06; O 1.96 -1.45 1.48; Ga -1.20 -1.22 -2.42; O 1.66 2.63 0.14; O -0.03 -2.55 -1.85; O -1.01 2.93 -1.17; O 3.06 0.66 -1.14", "imaginary_wavenumber_cm⁻¹": 95}, "end": {"metals_about_the_emptied_site": "InZn3"}, "end_over_the_start_eV": {"r²SCAN": 0.86, "HSE06": 0.87, "DD-PBE0": 0.84, "HISS": 0.79, "HSE06, relaxed": 0.85}, "barrier_eV": {"r²SCAN": 1.02, "HSE06": 1.08, "DD-PBE0": 1.07, "HISS": 1.02, "HSE06, relaxed": 1.07}, "barrier's_range_across_methods": {"eV": 0.06, "percent_of_their_mean": 6}, "zero-point_change_eV": 0.01, "rates": {"100 °C": {"prefactor_THz": 13.0, "log10_of_the_rate_per_second": {"r²SCAN": -0.6, "HSE06": -1.5, "DD-PBE0": -1.3, "HISS": -0.7, "HSE06, relaxed": -1.4}, "range_in_decades": 0.9}, "250 °C": {"prefactor_THz": 15.0, "log10_of_the_rate_per_second": {"r²SCAN": 3.4, "HSE06": 2.8, "DD-PBE0": 2.9, "HISS": 3.3, "HSE06, relaxed": 2.8}, "range_in_decades": 0.6}, "400 °C": {"prefactor_THz": 16.0, "log10_of_the_rate_per_second": {"r²SCAN": 5.6, "HSE06": 5.1, "DD-PBE0": 5.2, "HISS": 5.5, "HSE06, relaxed": 5.2}, "range_in_decades": 0.5}}}, {"hop": "the vacancy moves", "saddles_on_the_way": 2, "film's_change": {"furthest_move": "O by 1.91 Å", "move_over_0.5_Å": "5 O, 1 In and 1 Zn", "bonds_broken": "1 In–O, 1 Ga–O and 2 Zn–O", "bonds_made": "2 In–O"}, "saddle": {"its_unstable_mode_moves_most": "O", "moving_O's_metals": "Ga at 1.78 Å (4 O), Zn at 1.91 Å (4 O)", "atoms_within_3.5_Å_of_the_moving_O_xyz": "O 0.00 0.00 0.00; Ga -1.38 0.26 -1.10; Zn 0.74 -1.25 1.24; Ga 2.75 0.19 -0.68; O 1.84 0.05 -2.21; O -2.69 1.05 0.00; O 2.61 -1.22 0.51; O 1.10 0.00 2.72; O -1.08 1.27 -2.63; In 0.70 1.95 2.33; Zn 0.84 1.61 -2.62; Zn -2.44 0.70 1.97; O -2.57 -1.09 -1.78; O -0.19 -2.72 2.11; O -1.33 2.31 2.22", "imaginary_wavenumber_cm⁻¹": 61}, "end": {"metals_about_the_emptied_site": "GaZn3"}, "end_over_the_start_eV": {"r²SCAN": 0.51, "HSE06": 0.5, "DD-PBE0": 0.48, "HISS": 0.38, "HSE06, relaxed": 0.49}, "barrier_eV": {"r²SCAN": 1.07, "HSE06": 1.14, "DD-PBE0": 1.13, "HISS": 1.1, "HSE06, relaxed": 1.13}, "barrier's_range_across_methods": {"eV": 0.07, "percent_of_their_mean": 6}, "zero-point_change_eV": -0.01, "rates": {"100 °C": {"prefactor_THz": 370.0, "log10_of_the_rate_per_second": {"r²SCAN": 0.1, "HSE06": -0.8, "DD-PBE0": -0.7, "HISS": -0.3, "HSE06, relaxed": -0.6}, "range_in_decades": 0.9}, "250 °C": {"prefactor_THz": 410.0, "log10_of_the_rate_per_second": {"r²SCAN": 4.3, "HSE06": 3.7, "DD-PBE0": 3.7, "HISS": 4.0, "HSE06, relaxed": 3.8}, "range_in_decades": 0.6}, "400 °C": {"prefactor_THz": 440.0, "log10_of_the_rate_per_second": {"r²SCAN": 6.6, "HSE06": 6.1, "DD-PBE0": 6.2, "HISS": 6.4, "HSE06, relaxed": 6.2}, "range_in_decades": 0.5}}}]}, {"charge": "0", "start": {"vacant_O_site_in_the_perfect_film": {"its_metals_(and_how_many_O_each_has)": "Ga at 1.80 Å (4 O), Zn at 1.94 Å (4 O), Zn at 1.95 Å (4 O)", "Bader_charge_e": -1.29, "electron's_potential_energy_over_the_mean_at_O_eV": 0.39}, "trapped_electrons": {"of_the_highest_filled_level": "Ga with 3 O has 22% (and gains 0.78 e), Zn with 3 O has 15% (and gains 0.30 e)", "closest_of_those_metals": "Ga–Zn at 2.44 Å, against 3.01 in the perfect film"}}, "search": "13 relaxations at neighbouring places, 17 NEBs and 19 saddles", "ionising": "It can give electrons to the conduction band. In r²SCAN the lowest such way found has its top 0.49 eV over the start. That is only an upper bound, and has no rate, since the band lies well over its true edge at this k-point.", "hops": "None with a converged saddle and its electrons trapped all the way was found within about 3.5 eV, which doesn't show that there is none."}], "note_on_the_runs": "A run of rough relaxations has up to four, with the time of all and the steps of the longest.", "run_times": ["rough r²SCAN relaxations of a search, in our DFT code, 10 runs (167 atoms): 50 to 566 s each on 8 vCPUs (AMD EPYC).", "rough r²SCAN bands, with their saddles and descents, in our DFT code, 79 runs (167 atoms): 120 to 2,162 s each on 8 vCPUs (AMD EPYC, AMD EPYC 9755, Intel Xeon).", "a rough r²SCAN saddle and its descents, in our DFT code, 4 runs (167 atoms): 266 to 542 s each on 4 vCPUs (AMD EPYC, Intel Xeon).", "r²SCAN saddle search and single point, in our DFT code, 4 runs (167 atoms): 261 to 536 s each on 8 vCPUs (AMD EPYC, Intel Xeon).", "single points in HSE06, DD-PBE0, HISS, with the search for lower states, in our DFT code, 2 runs (167 atoms): 45 to 53 s each on one H100.", "HSE06 saddle search and single point, in our DFT code (167 atoms): 28 s on one H100.", "r²SCAN relaxation and single point, in our DFT code, 3 runs (167 atoms): 221 to 232 s each on 8 vCPUs (AMD EPYC, AMD EPYC 9755).", "HSE06 relaxation and single point, in our DFT code (167 atoms): 26 s on one H100.", "the whole cell's rough r²SCAN force constants, by finite differences, in our DFT code, 2 runs (167 atoms): 182 to 246 s each on one H100.", "single points in HSE06, DD-PBE0, HISS, with the search for lower states, in our DFT code, 4 runs (167 atoms): 36 to 59 s each on one H200.", "HSE06 saddle search and single point, in our DFT code, 2 runs (167 atoms): 28 to 31 s each on one H200.", "HSE06 relaxation and single point, in our DFT code, 2 runs (167 atoms): 22 s each on one H200.", "the whole cell's rough r²SCAN force constants, by finite differences, in our DFT code, 2 runs (167 atoms): 170 to 196 s each on one H200."]}